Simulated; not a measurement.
{"material": "Pnma BaCO₃(101) on Pm-3m SrTiO₃(100)", "family": "junctions of semiconductors and insulators", "design": {"substrate": "SrTiO3", "film": "BaCO3", "fit": 1}, "method": "One abrupt interface between two stoichiometric slabs in vacuum, at 0 K, with the film strained to the substrate. Indices are on the axes of each space group's standard setting. Each crystal was relaxed beforehand in r²SCAN+rVV10 in VASP. The learned potential PET-MAD ranked its faces and endings, and with D3 chose the arrangement, and but for magnetic metals and some other magnets set the film's thinning and inner displacements and each slab's far face, which DFT holds as they are. r²SCAN+rVV10 in our DFT code (PAW, 480 eV, dipole correction) relaxed up to 6 Å on each side of the interface, and the same atoms of each slab alone, for up to three pairs of endings. The values are those of the pair with the highest work of separation less the cost of its two cuts, which is the potential's less what the bare slabs gain in DFT. Band edges are those of the unstrained bulk crystals in HSE06, plus any spin–orbit shift from r²SCAN in VASP, lined up by the atoms' potentials in each slab's middle, and followed to the interface along any field there.", "check_against_measurements": {"summary": "The valence offsets were compared with published measurements on 103 pairs, whatever face was measured, and the conduction offsets on 40, many of them derived from measured gaps. They were 0.91 and 0.93 eV off (root mean square). Half of the valence offsets were within 0.38 eV, but 19 missed by over 1 eV, and the worst by 3.9 eV. Sorted afterwards, those with a face that is said to be made neutral by a partly filled plane, or with a warning of a field, did no better than predicting no change, and those with a gap of over 6 eV were about 1.2 eV off. The work and the dipole are unchecked. About a fifth of the library was added after this comparison: most of its magnets, ordered alloys and semimetals, every crystal of over 24 atoms, and those with Pr, Nd or a noble gas.", "properties": {"valence offset": {"bar": "missed, with a mean error in a change of 0.92 eV, against a bar of 0.35 and 1.76 for predicting no change", "least_change_taken_as_resolved": "0.95 eV"}, "conduction offset": {"bar": "missed, with a mean error in a change of 0.70 eV, against a bar of 0.35 and 1.42 for predicting no change", "least_change_taken_as_resolved": "0.95 eV"}}}, "warnings": ["Nothing tests how far the two crystals would react in time, or whether this interface could be grown. Other faces, endings or oxygen contents can give very different values."], "caution": "Some of these results are doubtful; see the notes after them.", "substrate": {"formula": "SrTiO3", "space_group": "Pm-3m", "lattice_lengths_A": [3.902, 3.902, 3.902], "face": "(100)", "cells_in_the_ending": 1, "outer_planes_before_relaxing": "TiO₂, SrO at 2.0 Å", "on_the_relaxed_bare_face": "each element's outermost atom lies at a depth of 0.0 Å for O, 0.1 Å for Ti and 1.8 Å for Sr", "hse06_gap_eV": 3.34, "r2scan_rvv10_gap_without_spin_orbit_coupling_eV": 2.27, "spin_orbit_coupling_included": true, "bare_ionisation_energy_eV": 7.15, "bare_electron_affinity_eV": 3.82}, "film": {"formula": "BaCO3", "space_group": "Pnma", "lattice_lengths_A": [6.271, 5.323, 8.919], "face": "(101)", "cells_in_the_ending": 1, "outer_planes_before_relaxing": "O₂, BaC at 0.3 Å, O₃ at 0.9 Å, BaC at 1.2 Å", "on_the_relaxed_bare_face": "each element's outermost atom lies at a depth of 0.0 Å for O, 0.3 Å for C and 0.3 Å for Ba", "note": "The lattice lengths are the unstrained crystal's, and the bare levels the strained film's.", "hse06_gap_eV": 6.26, "r2scan_rvv10_gap_without_spin_orbit_coupling_eV": 4.91, "spin_orbit_coupling_included": true, "bare_ionisation_energy_eV": 6.36, "bare_electron_affinity_eV": 0.09}, "fit": "1 cell of BaCO₃(101) on 4 of SrTiO₃(100), with [010] along [011], in 60.9 Å² and 180 atoms; the film is strained by +3.7% and +1.2% in the plane and −0.8% along its normal", "values": {"valence_offset_eV": -0.51, "conduction_offset_eV": 2.42, "work_of_separation_J_per_m2": 0.95, "shortest_distance_across_A": 2.1, "interface_dipole_eV": -1.31, "alignment": "straddling (type I), with the lower conduction edge in SrTiO₃ and the higher valence edge in SrTiO₃"}, "standard_errors": {}, "definitions": {"valence_offset_eV": "The film's valence edge less the substrate's.", "conduction_offset_eV": "The film's conduction edge less the substrate's.", "work_of_separation_J_per_m2": "The energy to part the interface into two relaxed slabs, with the film still strained.", "shortest_distance_across_A": "The shortest distance between an atom of the substrate and one of the film.", "interface_dipole_eV": "How far joining raises the film's levels against the substrate's, from where a common vacuum level puts them."}, "search": ["the learned potential PET-MAD, with D3's dispersion, relaxed 32 placings of 2 pairs of endings, and has a work of separation of 1.00 J/m² for this one", "SrTiO₃ ends, before relaxing and in one cell of its face, in TiO₂, SrO at 2.0 Å", "BaCO₃ ends, before relaxing and in one cell of its face, in O₂, BaC at 0.3 Å, O₃ at 0.9 Å, BaC at 1.2 Å"], "other_endings": ["in the same DFT with SrTiO₃ ending in SrO, TiO₂ at 2.0 Å, which ranks 0.35 J/m² behind: valence offset −1.66 eV, conduction offset +1.27 eV, dipole +0.11 eV and work of separation 0.61 J/m², with a bare ionisation energy of 4.59 eV for SrTiO₃ and C–O nearest across (its joined cell's furthest atom, of O, moved 1.17 Å)"], "bonding": "shortest distance across 2.10 Å (O–Ti, the film's atom first); contacts within 1.17 times their covalent radii and 0.7 Å of both atoms' shortest: O–Ti 4.9 per nm² at 2.10–2.35 Å, Ba–O 6.6 per nm² at 2.66–3.05 Å", "structure": {"cell_A": [[3.902, 3.902, 0.0], [-7.804, 7.804, 0.0], [0.0, 0.0, 51.84]], "symbols": "Sr O Ti O O Sr O Ti O O Sr O Ti O O Sr O Ti O O Sr O Ti O O Sr O Ti O O Sr O Ti O O Sr O Ti O O Sr O Ti O O Sr O Ti O O Sr O Ti O O Sr O Ti O O Sr O Ti O O Sr O Ti O O Sr O Ti O O Sr O Ti O O Sr O Ti O O Sr O Ti O O Sr O Ti O O Sr O Ti O O O O Ba C O O O Ba C O O C Ba O O O C Ba O O O O Ba C O O O Ba C O O C Ba O O O C Ba O O O O Ba C O O O Ba C O O C Ba O O O C Ba O O O O Ba C O O O Ba C O O C Ba O O O C Ba O O", "substrate_atoms": 100, "positions_from_the_learned_potential_A": [[-3.9, 3.9, 6.89], [-1.95, 5.85, 6.68], [-1.95, 5.85, 8.58], [-3.9, 5.85, 8.63], [-1.95, 3.9, 8.63], [-3.9, 3.9, 10.64], [-1.95, 5.85, 10.59], [-1.95, 5.85, 12.53], [-3.9, 5.85, 12.53], [-1.95, 3.9, 12.53], [-3.9, 3.9, 14.48], [-1.95, 5.85, 14.48], [-1.95, 5.85, 16.43], [-3.9, 5.85, 16.43], [-1.95, 3.9, 16.43], [-3.9, 3.9, 18.38], [-1.95, 5.85, 18.38], [-2.0, 5.87, 20.28], [-3.88, 5.74, 20.22], [-1.84, 3.9, 20.3], [-0.03, 7.79, 22.32], [-2.11, 5.76, 22.29], [-2.06, 5.91, 24.1], [-3.86, 5.77, 24.5], [-1.92, 3.88, 24.33], [-3.9, 7.81, 6.89], [-1.95, 9.75, 6.68], [-5.85, 5.85, 8.58], [-3.9, 9.75, 8.63], [-1.95, 7.8, 8.63], [-3.9, 7.8, 10.64], [-1.95, 9.75, 10.59], [-1.95, 9.76, 12.53], [-3.9, 9.76, 12.53], [-1.95, 7.8, 12.53], [-3.9, 7.8, 14.48], [-1.95, 9.76, 14.48], [-1.95, 9.76, 16.43], [-3.9, 9.76, 16.43], [-1.95, 7.8, 16.43], [-3.9, 7.8, 18.38], [-1.95, 9.76, 18.38], [-5.88, 5.89, 20.32], [-3.87, 9.83, 20.39], [-2.03, 7.78, 20.35], [-3.96, 7.82, 22.26], [-5.6, 5.84, 22.26], [-2.06, 9.77, 24.09], [-3.85, 9.75, 23.77], [-1.93, 7.75, 24.13], [-7.8, 7.81, 6.89], [-5.86, 9.75, 6.68], [1.95, 1.95, 8.58], [-0.0, 1.95, 8.63], [-5.85, 7.8, 8.63], [-7.8, 7.8, 10.64], [-5.85, 9.75, 10.59], [-5.85, 9.76, 12.53], [0.0, 1.95, 12.53], [-5.85, 7.8, 12.53], [0.0, 0.0, 14.48], [-5.85, 9.76, 14.48], [-5.85, 9.76, 16.43], [0.0, 1.95, 16.43], [-5.85, 7.8, 16.43], [0.0, 0.0, 18.38], [-5.85, 9.76, 18.38], [1.9, 2.0, 20.33], [0.0, 1.85, 20.27], [-5.74, 7.79, 20.31], [-0.02, 0.12, 22.32], [1.85, 1.93, 22.24], [1.96, 2.09, 24.14], [0.13, 1.96, 24.28], [-5.84, 7.72, 24.22], [0.0, 3.9, 6.89], [1.95, 5.85, 6.68], [-1.95, 1.95, 8.58], [-0.0, 5.85, 8.63], [1.95, 3.9, 8.63], [0.0, 3.9, 10.64], [1.95, 5.85, 10.59], [1.95, 5.85, 12.53], [0.0, 5.85, 12.53], [1.95, 3.9, 12.53], [0.0, 3.9, 14.48], [1.95, 5.85, 14.48], [1.95, 5.85, 16.43], [0.0, 5.85, 16.43], [1.95, 3.9, 16.43], [0.0, 3.9, 18.38], [1.95, 5.85, 18.38], [-1.98, 1.99, 20.36], [0.0, 5.94, 20.39], [1.88, 3.9, 20.34], [-0.03, 3.92, 22.39], [-1.88, 2.02, 22.31], [1.81, 5.96, 24.29], [-0.01, 5.84, 24.12], [2.07, 3.92, 24.16], [0.53, 1.93, 45.16], [2.83, 4.24, 45.13], [-4.51, 9.27, 44.83], [0.12, 0.75, 44.88], [-3.58, 6.76, 44.37], [-1.99, 8.32, 44.41], [-6.85, 7.72, 44.32], [0.33, 4.41, 44.1], [-2.36, 7.12, 44.16], [-1.52, 6.27, 43.64], [-2.04, 2.9, 43.28], [-1.33, 2.18, 42.49], [-3.94, 4.78, 42.58], [-4.53, 9.27, 42.26], [-0.16, 2.58, 42.12], [2.14, 4.93, 42.09], [-3.74, 8.49, 41.6], [-6.93, 7.78, 41.56], [-4.16, 7.33, 41.22], [-2.56, 8.89, 41.28], [-2.14, 4.56, 40.39], [0.1, 6.94, 40.25], [0.6, 4.13, 39.96], [-2.63, 3.46, 39.89], [-6.19, 9.33, 39.37], [-4.51, 10.82, 39.5], [-1.92, 2.78, 39.08], [-2.41, 7.17, 39.08], [-5.01, 9.73, 39.01], [-4.34, 9.08, 38.13], [-4.63, 5.48, 38.3], [-3.96, 4.84, 37.42], [-6.56, 7.39, 37.35], [0.75, 3.99, 37.35], [-2.78, 5.24, 37.05], [-0.56, 7.65, 36.93], [1.46, 3.3, 36.53], [-1.76, 2.63, 36.47], [0.98, 2.21, 36.04], [2.64, 3.72, 36.18], [-4.73, 7.14, 35.3], [-2.49, 9.52, 35.16], [-1.99, 6.71, 34.87], [-5.21, 6.04, 34.81], [-0.97, 4.11, 34.29], [0.71, 5.6, 34.41], [-4.5, 5.37, 33.99], [-4.99, 9.75, 34.0], [0.21, 4.51, 33.92], [0.88, 3.86, 33.04], [-7.22, 8.07, 33.21], [-6.55, 7.42, 32.33], [-1.34, 2.17, 32.26], [-1.83, 6.57, 32.26], [-5.36, 7.82, 31.97], [-3.14, 10.23, 31.84], [-1.12, 5.89, 31.45], [-4.34, 5.21, 31.38], [-1.53, 4.74, 31.01], [0.02, 6.36, 31.05], [0.47, 1.96, 30.18], [2.7, 4.4, 29.86], [-4.59, 9.25, 29.76], [0.03, 0.86, 29.68], [-3.44, 6.67, 29.35], [-2.0, 8.36, 29.21], [-6.98, 7.88, 29.01], [0.18, 4.73, 28.86], [-2.37, 7.17, 28.84], [-1.69, 6.53, 27.95], [-2.29, 3.28, 27.98], [-1.53, 2.64, 27.19], [-4.15, 5.05, 27.15], [-5.11, 9.71, 26.11], [-0.26, 2.74, 27.24], [1.84, 5.69, 26.34], [-4.09, 8.91, 26.41], [-7.48, 8.09, 26.36], [-4.35, 7.82, 26.97], [-2.88, 9.36, 26.22]], "relaxed_positions_A": [[-3.9, 3.9, 6.89], [-1.95, 5.85, 6.68], [-1.95, 5.85, 8.58], [-3.9, 5.85, 8.63], [-1.95, 3.9, 8.63], [-3.9, 3.9, 10.64], [-1.95, 5.85, 10.59], [-1.95, 5.85, 12.53], [-3.9, 5.85, 12.53], [-1.95, 3.9, 12.53], [-3.9, 3.9, 14.48], [-1.95, 5.85, 14.48], [-1.95, 5.85, 16.43], [-3.9, 5.85, 16.43], [-1.95, 3.9, 16.43], [-3.9, 3.9, 18.38], [-1.95, 5.85, 18.38], [-2.0, 5.86, 20.28], [-3.88, 5.75, 20.22], [-1.86, 3.9, 20.31], [-0.03, 7.79, 22.33], [-2.11, 5.76, 22.3], [-2.04, 5.91, 24.11], [-3.86, 5.77, 24.51], [-1.92, 3.88, 24.34], [-3.9, 7.81, 6.89], [-1.95, 9.75, 6.68], [-5.85, 5.85, 8.58], [-3.9, 9.75, 8.63], [-1.95, 7.8, 8.63], [-3.9, 7.8, 10.64], [-1.95, 9.75, 10.59], [-1.95, 9.76, 12.53], [-3.9, 9.76, 12.53], [-1.95, 7.8, 12.53], [-3.9, 7.8, 14.48], [-1.95, 9.76, 14.48], [-1.95, 9.76, 16.43], [-3.9, 9.76, 16.43], [-1.95, 7.8, 16.43], [-3.9, 7.8, 18.38], [-1.95, 9.76, 18.38], [-5.87, 5.88, 20.31], [-3.87, 9.82, 20.39], [-2.02, 7.78, 20.35], [-3.96, 7.82, 22.27], [-5.6, 5.84, 22.26], [-2.04, 9.77, 24.09], [-3.85, 9.75, 23.79], [-1.93, 7.75, 24.13], [-7.8, 7.81, 6.89], [-5.86, 9.75, 6.68], [1.95, 1.95, 8.58], [-0.0, 1.95, 8.63], [-5.85, 7.8, 8.63], [-7.8, 7.8, 10.64], [-5.85, 9.75, 10.59], [-5.85, 9.76, 12.53], [0.0, 1.95, 12.53], [-5.85, 7.8, 12.53], [0.0, 0.0, 14.48], [-5.85, 9.76, 14.48], [-5.85, 9.76, 16.43], [0.0, 1.95, 16.43], [-5.85, 7.8, 16.43], [0.0, 0.0, 18.38], [-5.85, 9.76, 18.38], [1.91, 1.99, 20.33], [0.0, 1.87, 20.28], [-5.76, 7.79, 20.32], [-0.02, 0.11, 22.31], [1.86, 1.93, 22.25], [1.97, 2.09, 24.15], [0.13, 1.96, 24.28], [-5.84, 7.72, 24.23], [0.0, 3.9, 6.89], [1.95, 5.85, 6.68], [-1.95, 1.95, 8.58], [-0.0, 5.85, 8.63], [1.95, 3.9, 8.63], [0.0, 3.9, 10.64], [1.95, 5.85, 10.59], [1.95, 5.85, 12.53], [0.0, 5.85, 12.53], [1.95, 3.9, 12.53], [0.0, 3.9, 14.48], [1.95, 5.85, 14.48], [1.95, 5.85, 16.43], [0.0, 5.85, 16.43], [1.95, 3.9, 16.43], [0.0, 3.9, 18.38], [1.95, 5.85, 18.38], [-1.97, 1.99, 20.36], [0.0, 5.92, 20.39], [1.89, 3.9, 20.34], [-0.03, 3.91, 22.39], [-1.88, 2.01, 22.32], [1.83, 5.96, 24.28], [-0.0, 5.83, 24.13], [2.08, 3.91, 24.17], [0.52, 1.92, 45.13], [2.81, 4.23, 45.1], [-4.52, 9.26, 44.8], [0.1, 0.73, 44.85], [-3.59, 6.75, 44.34], [-2.0, 8.31, 44.38], [-6.86, 7.7, 44.29], [0.32, 4.4, 44.06], [-2.37, 7.11, 44.13], [-1.53, 6.26, 43.61], [-2.06, 2.88, 43.25], [-1.35, 2.17, 42.46], [-3.95, 4.77, 42.55], [-4.54, 9.26, 42.23], [-0.17, 2.57, 42.09], [2.13, 4.92, 42.05], [-3.75, 8.47, 41.57], [-6.94, 7.77, 41.53], [-4.18, 7.31, 41.19], [-2.57, 8.87, 41.25], [-2.16, 4.54, 40.36], [0.08, 6.93, 40.22], [0.58, 4.12, 39.93], [-2.64, 3.45, 39.86], [-6.2, 9.31, 39.34], [-4.52, 10.81, 39.47], [-1.93, 2.77, 39.04], [-2.42, 7.15, 39.05], [-5.02, 9.72, 38.98], [-4.35, 9.07, 38.09], [-4.65, 5.47, 38.27], [-3.98, 4.82, 37.39], [-6.57, 7.38, 37.32], [0.74, 3.98, 37.32], [-2.79, 5.22, 37.02], [-0.57, 7.64, 36.9], [1.45, 3.29, 36.5], [-1.77, 2.62, 36.44], [0.97, 2.19, 36.01], [2.63, 3.71, 36.14], [-4.74, 7.12, 35.27], [-2.5, 9.51, 35.13], [-2.0, 6.7, 34.84], [-5.22, 6.03, 34.77], [-0.98, 4.09, 34.26], [0.7, 5.58, 34.38], [-4.51, 5.35, 33.96], [-5.0, 9.74, 33.96], [0.2, 4.5, 33.89], [0.87, 3.85, 33.01], [-7.23, 8.05, 33.18], [-6.56, 7.4, 32.3], [-1.35, 2.16, 32.23], [-1.85, 6.56, 32.23], [-5.37, 7.8, 31.94], [-3.16, 10.22, 31.81], [-1.13, 5.87, 31.41], [-4.36, 5.2, 31.35], [-1.54, 4.73, 30.99], [0.02, 6.34, 31.02], [0.46, 1.93, 30.16], [2.68, 4.37, 29.85], [-4.61, 9.24, 29.71], [0.02, 0.82, 29.67], [-3.43, 6.64, 29.33], [-2.0, 8.34, 29.2], [-7.0, 7.85, 29.01], [0.17, 4.75, 28.81], [-2.37, 7.16, 28.82], [-1.69, 6.53, 27.93], [-2.26, 3.29, 28.0], [-1.51, 2.63, 27.2], [-4.15, 5.03, 27.12], [-5.11, 9.7, 26.12], [-0.25, 2.72, 27.24], [1.83, 5.69, 26.36], [-4.1, 8.9, 26.43], [-7.5, 8.07, 26.34], [-4.35, 7.81, 27.01], [-2.89, 9.34, 26.24]], "largest_force_eV_per_A": 0.074}, "notes_on_the_results": {"warnings": ["In the slab of BaCO₃, the elements' potentials have shifted from the bulk's by amounts that differ by 0.44 eV, and their mean places its edges.", "The joined cell has rearranged, moving an atom of O in BaCO₃ by 1.3 Å, and another search could end elsewhere."]}, "run_times": ["structure search with the learned potential PET-MAD and D3 (180 atoms): 1,032 s on 16 vCPUs (AMD EPYC).", "r²SCAN+rVV10 potentials and edges of a bulk crystal in our DFT code, 2 runs (5 to 20 atoms): 4 to 6 s each on 16 vCPUs (AMD EPYC).", "HSE06 band edges of a bulk crystal in our DFT code, 2 runs (5 to 20 atoms): 5 to 8 s each on 16 vCPUs (AMD EPYC, Intel Xeon).", "r²SCAN+rVV10 relaxation of a slab in our DFT code, 5 runs (80 to 180 atoms): 52 to 1,174 s each on 16 vCPUs (AMD EPYC).", "r²SCAN+rVV10 single point of a slab in our DFT code, 5 runs (80 to 180 atoms): 35 to 190 s each on 16 vCPUs (AMD EPYC, Intel Xeon)."]}